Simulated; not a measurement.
{"property": "segregation of a dopant, solute or vacancy to a planar fault", "host": "TiSi2", "host_structure": "C54", "fault": "stacking fault on (0 0 1), with a shift of 1/4[1 1 0]", "guest": "Fe on a site of Ti", "series": ["Guests on sites of Ti at the stacking fault on (0 0 1), with a shift of 1/4[1 1 0] in C54 TiSi2"], "definition": "A segregation energy is that of the cell with the guest at a site, less that with it at the reference, 11.8 Å from the fault's middle. A negative one means that the fault binds the guest.", "method": "r²SCAN, with plane waves and PAW, in a fixed periodic cell of 108 sites, in which the faults lie 26 Å apart and the guest 8.2 Å from its images. The learned potential PET-MAD, which knows no charge, relaxed 15 starts, with the guest or its neighbours pushed off each site. r²SCAN relaxed every atom, from each ideal site, keeping each start's symmetry. The plane waves faded out smoothly about a cutoff of 510 eV, with Gaussian smearing of 0.2 eV, and energies are taken to zero width. It was relaxed on 3×3×1 k-points, and its energy is on 9×9×2. The DFT code's search for lower electronic states ran on each final structure, on the coarser mesh, and included magnetic ones. PBEsol and RPBE repeated the main sites as single points on r²SCAN's structures, at 390 and 390 eV. The structures were scaled by 0.996 for PBEsol and 1.011 for RPBE, which brings the pure host to that functional's own volume. There is no spin–orbit coupling, and no vibration or temperature. Neighbours are listed out to 3.07 Å, or to 1.22 times the nearest one's distance if that is more.", "known_errors": "These segregation energies haven't been checked against measurements. Wider or longer cells, or denser k-meshes, moved the energies of ten substitutional solutes in nonmagnetic elemental metals by 0.005 eV (5%) on average, and at most by 0.02. Larger cells weren't tried in compounds. A search with three times the starts and no symmetry changed one of 13 cases drawn at random, none of them an interstitial, by over 0.01 eV. That was Ni in TiN, by 0.06, which can leave its site in several directions. A metal's expansion is an estimate, corrected by the finer mesh's stress and a guessed stiffness, and can differ by 0.05 Å from its relaxed structure's.", "doubts": ["Some of these results are doubtful; see the notes after them."], "segregation_energy_on_the_site_nearest_the_fault's_middle_eV": {"r2SCAN": -0.082, "PBEsol": -0.087, "RPBE": -0.076}, "agreement": "The methods agree on the sign. They span 0.011, or 13% of their mean size.", "lowest_site_near_the_fault": {"height_ang": 5.37, "segregation_energy_eV": {"r2SCAN": -0.106, "PBEsol": -0.12, "RPBE": -0.11}}, "sites": [{"height_ang": 1.09, "segregation_energy_eV": {"r2SCAN": -0.082, "PBEsol": -0.087, "RPBE": -0.076}, "r2SCAN": {"without_the_guest": {"neighbours_ang": "2 Si at 2.551, 2 Si at 2.574, 2 Si at 2.710, 2 Si at 2.740, 2 Si at 2.804", "bader_charge_e": 1.25}, "neighbours_ang": "2 Si at 2.496, 2 Si at 2.514, 1 Si at 2.718, 1 Si at 2.728, 1 Si at 2.758, 1 Si at 2.764, 1 Si at 2.824, 1 Si at 2.841", "move_off_the_site_ang": 0.01, "bader_charge_e": 0.15, "moment_muB": 2.06, "segregation_on_the_coarser_mesh_eV": -0.117}}, {"height_ang": 3.2, "segregation_energy_eV": {"r2SCAN": -0.032, "PBEsol": -0.021, "RPBE": -0.02}, "r2SCAN": {"without_the_guest": {"neighbours_ang": "2 Si at 2.562, 2 Si at 2.569, 2 Si at 2.720, 2 Si at 2.759, 2 Si at 2.775", "bader_charge_e": 1.25}, "neighbours_ang": "2 Si at 2.497, 2 Si at 2.519, 2 Si at 2.732, 1 Si at 2.777, 2 Si at 2.786, 1 Si at 2.796", "move_off_the_site_ang": 0.01, "bader_charge_e": 0.16, "moment_muB": 2.09, "segregation_on_the_coarser_mesh_eV": -0.056}}, {"height_ang": 5.37, "segregation_energy_eV": {"r2SCAN": -0.106, "PBEsol": -0.12, "RPBE": -0.11}, "r2SCAN": {"without_the_guest": {"neighbours_ang": "2 Si at 2.537, 2 Si at 2.558, 2 Si at 2.727, 2 Si at 2.740, 2 Si at 2.786", "bader_charge_e": 1.25}, "neighbours_ang": "2 Si at 2.479, 2 Si at 2.503, 2 Si at 2.740, 1 Si at 2.752, 1 Si at 2.757, 1 Si at 2.802, 1 Si at 2.809", "move_off_the_site_ang": 0.01, "bader_charge_e": 0.14, "moment_muB": 2.03, "segregation_on_the_coarser_mesh_eV": -0.127}}, {"height_ang": 9.62, "segregation_energy_eV": {"r2SCAN": -0.004}, "r2SCAN": {"without_the_guest": {"neighbours_ang": "4 Si at 2.545, 4 Si at 2.739, 2 Si at 2.775", "bader_charge_e": 1.25}, "neighbours_ang": "2 Si at 2.487, 2 Si at 2.492, 3 Si at 2.752, 1 Si at 2.756, 1 Si at 2.785, 1 Si at 2.793", "move_off_the_site_ang": 0.01, "bader_charge_e": 0.16, "moment_muB": 2.07, "segregation_on_the_coarser_mesh_eV": 0.0}}, {"height_ang": 11.75, "role": "the reference", "stands_at_eV": 0.0, "r2SCAN": {"without_the_guest": {"neighbours_ang": "4 Si at 2.546, 4 Si at 2.738, 2 Si at 2.777", "bader_charge_e": 1.25}, "neighbours_ang": "4 Si at 2.490, 3 Si at 2.751, 1 Si at 2.757, 1 Si at 2.786, 1 Si at 2.794", "move_off_the_site_ang": 0.0, "bader_charge_e": 0.16, "moment_muB": 2.07}}], "relaxation_volume_at_the_reference_from_the_cell's_pressure_r2SCAN_ang3": -6.2, "clean_fault_r2SCAN": {"energy_mJ_per_m2": 186, "expansion_along_the_normal_ang": 0.08, "volume_for_each_site_ang3": 14.01}, "perfect_crystal_r2SCAN": {"space_group": "Fddd (70)", "unstrained_cell_to_which_the_indices_refer": {"a_ang": 8.228, "b_ang": 4.778, "c_ang": 8.523, "alpha": 90.0, "beta": 90.0, "gamma": 90.0}, "bulk_modulus_at_fixed_shape_and_sites_GPa": 151}, "structures_r2SCAN": {"about": "The atoms are those nearest the guest, in Å from it, with z along the fault's normal.", "cell_ang": [[7.115, 4.132, 0.0], [-7.157, 4.132, 0.0], [-1.179, -2.066, 25.653]], "at_a_height_of_1.09_ang": ["Fe 0.000 0.000 0.000", "Si 1.219 -0.668 2.073", "Si -1.219 0.657 2.077", "Si 1.142 0.722 -2.120", "Si -1.132 -0.745 -2.119", "Si -2.361 1.347 -0.038", "Si 2.364 -1.361 -0.041", "Si 2.405 1.349 -0.012", "Si -2.405 -1.362 -0.014", "Si -0.037 2.824 -0.021", "Si 0.038 -2.841 -0.019", "Ti 1.187 2.062 2.112", "Ti -1.189 -2.077 2.112", "Ti -1.193 2.066 -2.194", "Ti 1.205 -2.095 -2.194", "Si 3.511 0.672 2.124", "Si -3.510 -0.682 2.124", "Si 1.195 3.357 -2.167", "Si 1.173 -3.440 2.122", "Si -3.586 0.705 -2.175", "Si 3.598 -0.729 -2.174", "Si 1.143 0.663 4.255", "Si -1.139 -0.678 4.255", "Si 0.045 1.370 -4.312", "Si -0.031 -1.397 -4.311", "Ti 3.577 -2.074 2.082", "Ti 3.564 2.052 -2.173"], "at_the_reference": ["Fe 0.000 0.000 0.000", "Si -0.032 -1.369 2.078", "Si 0.036 1.373 2.077", "Si 1.212 -0.647 -2.079", "Si -1.207 0.656 -2.079", "Si 0.040 -2.749 -0.017", "Si -2.370 1.398 0.021", "Si 2.373 -1.393 0.021", "Si -0.036 2.756 -0.018", "Si -2.411 -1.397 0.001", "Si 2.416 1.404 0.002", "Ti -1.187 -2.062 -2.128", "Ti -2.383 -0.007 2.133", "Ti 1.195 2.074 -2.128", "Ti 2.391 0.013 2.133", "Si -2.314 -2.723 2.127", "Si -3.512 -0.659 -2.128", "Si 3.516 0.667 -2.129", "Si 2.413 -2.742 2.132", "Si -1.188 3.457 -2.134", "Si -1.149 -0.664 -4.250", "Si 1.153 0.677 -4.250", "Si -1.151 -0.669 4.254", "Si 1.156 0.671 4.253", "Ti -3.574 2.072 -2.095", "Ti 0.025 -4.129 2.101"]}, "notes_on_the_results": {"doubts": ["In PBEsol the largest moments at the main sites are 0, 0, 0 and 0 μB, unlike r²SCAN's, so its energies are of another magnetic state.", "In RPBE the largest moments at the main sites are 1.1, 1.07, 1.14 and 1.01 μB, unlike r²SCAN's, so its energies are of another magnetic state."]}, "run_times": ["r²SCAN relaxation of the perfect crystal, in the DFT code (6 atoms): 77 s on 8 vCPUs (AMD EPYC).", "a search of a boundary's structures on the learned potential PET-MAD (36 atoms): 45 s on 16 vCPUs (AMD EPYC).", "r²SCAN relaxation of a fault, with single points of it and of the perfect crystal, in the DFT code (36 atoms): 435 s on 16 vCPUs (AMD EPYC).", "a search of a guest's sites and forms on the learned potential PET-MAD (108 atoms): 40 s on 16 vCPUs (AMD EPYC).", "r²SCAN runs of the wide cell without a guest, in the DFT code, 2 runs (108 atoms): 150 to 273 s each on 16 vCPUs (AMD EPYC).", "r²SCAN relaxation and single point of a guest at one site, in the DFT code, 5 runs (108 atoms): 917 to 1,495 s each on 32 vCPUs (AMD EPYC 9755, Intel Xeon).", "PBEsol search for the perfect crystal's volume, in the DFT code (6 atoms): 32 s on 8 vCPUs (AMD EPYC).", "PBEsol single points on r²SCAN's structures, in the DFT code, 3 runs (108 atoms): 616 to 3,209 s each on 16 vCPUs (AMD EPYC, Intel Xeon).", "PBEsol single points on r²SCAN's structures, in the DFT code (108 atoms): 873 s on 32 vCPUs (AMD EPYC 9755).", "RPBE search for the perfect crystal's volume, in the DFT code (6 atoms): 28 s on 8 vCPUs (AMD EPYC).", "RPBE single points on r²SCAN's structures, in the DFT code, 4 runs (108 atoms): 588 to 660 s each on 32 vCPUs (AMD EPYC 9755, Intel Xeon)."]}